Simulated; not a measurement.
{"material": "Fm-3m Co₂MnSi(110) on P-43m Cu₃TaS₄(110)", "family": "metals on semiconductors and insulators", "design": {"substrate": "Cu3TaS4", "film": "Co2MnSi", "fit": 1}, "method": "One abrupt interface between two stoichiometric slabs in vacuum, at 0 K, with the film strained to the substrate. Indices are on the axes of each space group's standard setting. Each crystal was relaxed beforehand in r²SCAN+rVV10 in VASP. The learned potential PET-MAD ranked its faces and endings, and with D3 chose the arrangement, and but for magnetic metals and some other magnets set the film's thinning and inner displacements and each slab's far face, which DFT holds as they are. r²SCAN+rVV10 in our DFT code (PAW, 480 eV, dipole correction) relaxed up to 6 Å on each side of the interface, and the same atoms of each slab alone, for up to three pairs of endings. The values are those of the pair with the highest work of separation less the cost of its two cuts, which is the potential's less what the bare slabs gain in DFT. Band edges are those of the unstrained bulk crystals in HSE06, plus any spin–orbit shift from r²SCAN in VASP, lined up by the atoms' potentials in each slab's middle, and followed to the interface along any field there.", "check_against_measurements": {"summary": "The barriers were compared with published measurements on 249 pairs, whatever face was measured and with a pair's two barriers related by its measured gap, and were 0.45 eV off for electrons and 0.53 for holes (root mean square), with the largest misses on wide gaps. Their differences between two substrates under one metal beat predicting none, though for electrons only narrowly without the gaps of over 5 eV, but those between two metals on one substrate didn't: they were 0.44 eV off against 0.38, though 70% of those measured at 0.2 eV or more had the right sign. The works were compared with those of 62 pairs, mostly from liquid drops on ceramics or glass and then raised by 28% (the median by which the solid metals' calculated surface energies exceed their liquids' measured surface tensions), and were 0.76 J/m² too high on average, most of all on nitrides, SiC and diamond, and their differences were worse than predicting none (1.04 against 0.54 J/m²). The dipole is unchecked. Where two metals' barriers were calculated to differ by 0.65 eV or more, the measured difference was typically a third of that, so a ranking of metals is the calculation's, and may not hold in real contacts. The 25 electron barriers that were calculated at 0.6 eV or less, with 1.5 eV or more for holes, were 0.5 eV too low on average. About a fifth of the library was added after this comparison: most of its magnets, ordered alloys and semimetals, every crystal of over 24 atoms, and those with Pr, Nd or a noble gas. Eleven electron barriers with those metals, seven of them Cr's, were then 0.77 eV off, or 0.43 without Cr on BN, which was 2.2 eV too low. Three more were stopped unfinished.", "properties": {"electron barrier": {"bar": "missed, with an error in a change of substrate of 0.63 eV, against a bar of 0.40 and 1.31 for predicting no change", "least_change_taken_as_resolved": "0.65 eV"}, "hole barrier": {"bar": "missed, with an error in a change of substrate of 0.80 eV, against a bar of 0.40 and 1.71 for predicting no change", "least_change_taken_as_resolved": "0.8 eV"}}, "failed": {"a barrier's change between two metals on one substrate": "an error of 0.44 eV, against a bar of 0.40 and 0.38 for predicting no change", "work of separation": "an error in a change of 1.04 J/m², against a bar of 0.45 and 0.54 for predicting no change"}}, "known_limit": "Against measurements of liquid metals on crystals with a gap, this method's works of separation did worse than predicting no change. They are those of ideal, clean faces, and can be many times the measured ones, above all on diamond, SiC and nitrides.", "warnings": ["Nothing tests how far the two crystals would react in time, or whether this interface could be grown. Other faces, endings or oxygen contents can give very different values."], "caution": "Some of these results are doubtful; see the notes after them.", "substrate": {"formula": "Cu3TaS4", "space_group": "P-43m", "lattice_lengths_A": [5.448, 5.448, 5.448], "face": "(110)", "cells_in_the_ending": 1, "outer_planes_before_relaxing": "CuS, CuTaS₂ at 1.9 Å (the cut goes through a plane of Cu₂S₂, and leaves it partly filled, with CuS)", "on_the_relaxed_bare_face": "each element's outermost atom lies at a depth of 0.0 Å for S, 0.4 Å for Cu and 1.8 Å for Ta", "hse06_gap_eV": 2.85, "r2scan_rvv10_gap_without_spin_orbit_coupling_eV": 2.06, "spin_orbit_coupling_included": true, "bare_ionisation_energy_eV": 5.61, "bare_electron_affinity_eV": 2.76}, "film": {"formula": "Co2MnSi", "space_group": "Fm-3m", "lattice_lengths_A": [5.573, 5.573, 5.573], "face": "(110)", "cells_in_the_ending": 1, "outer_planes_before_relaxing": "Co₂MnSi, Co₂MnSi at 2.0 Å", "on_the_relaxed_bare_face": "each element's outermost atom lies at a depth of 0.0 Å for Mn, 0.1 Å for Co and 0.2 Å for Si", "note": "The lattice lengths are the unstrained crystal's, and the bare levels the strained film's.", "bare_work_function_eV": 4.77}, "fit": "2 cells of Co₂MnSi(110) on 1 of Cu₃TaS₄(110), with [001] along [001], in 42.0 Å² and 88 atoms; the film is strained by −2.2% and −2.2% in the plane and +2.5% along its normal", "values": {"electron_barrier_eV": 1.36, "hole_barrier_eV": 1.49, "work_of_separation_J_per_m2": 1.62, "shortest_distance_across_A": 2.17, "interface_dipole_eV": 0.65}, "standard_errors": {}, "definitions": {"electron_barrier_eV": "The substrate's conduction edge less the Fermi level.", "hole_barrier_eV": "The Fermi level less the substrate's valence edge.", "work_of_separation_J_per_m2": "The energy to part the interface into two relaxed slabs, with the film still strained.", "shortest_distance_across_A": "The shortest distance between an atom of the substrate and one of the film.", "interface_dipole_eV": "How far joining raises the film's levels against the substrate's, from where a common vacuum level puts them."}, "search": ["the learned potential PET-MAD, with D3's dispersion, relaxed 32 placings, and has a work of separation of 1.45 J/m² for this one", "Cu₃TaS₄ ends, before relaxing and in one cell of its face, in CuS, CuTaS₂ at 1.9 Å (the cut goes through a plane of Cu₂S₂, and leaves it partly filled, with CuS)", "Co₂MnSi ends, before relaxing and in one cell of its face, in Co₂MnSi, Co₂MnSi at 2.0 Å", "the potential has no spin, and was given Ni in place of Co", "in the search, ferromagnetic Co₂MnSi kept its bulk's structure throughout"], "other_endings": [], "bonding": "shortest distance across 2.17 Å (Co–S, the film's atom first); contacts within 1.17 times their covalent radii and 0.7 Å of both atoms' shortest: Co–S 4.8 per nm² at 2.17–2.27 Å, Co–Cu 4.8 per nm² at 2.32–2.90 Å, Si–Cu 2.4 per nm² at 2.35 Å, Mn–S 4.8 per nm² at 2.46–2.49 Å, Mn–Cu 2.4 per nm² at 2.75 Å", "structure": {"cell_A": [[5.448, 0.0, 0.0], [0.0, 7.705, 0.0], [0.0, 0.0, 44.8]], "symbols": "Cu S Cu Ta S S S Cu Cu S Cu Ta S S S Cu Cu S Cu Ta S S S Cu Cu S Cu Ta S S S Cu Cu S Cu Ta S S S Cu Co Co Mn Si Co Co Mn Si Co Co Mn Si Co Co Mn Si Co Co Mn Si Co Co Mn Si Co Co Mn Si Co Co Mn Si Co Co Mn Si Co Co Mn Si Co Co Mn Si Co Co Mn Si", "substrate_atoms": 40, "positions_from_the_learned_potential_A": [[2.97, 6.0, 7.39], [4.17, 4.21, 6.94], [0.02, 3.92, 8.86], [2.74, 3.85, 8.76], [1.4, 5.8, 8.94], [1.37, 2.04, 8.8], [4.04, 3.8, 10.67], [2.65, 1.92, 10.72], [2.78, 5.72, 10.8], [4.05, 7.7, 10.79], [0.0, 0.0, 12.67], [2.72, 0.0, 12.67], [1.39, 1.89, 12.67], [1.39, 5.82, 12.67], [4.06, 0.0, 14.56], [2.72, 5.78, 14.6], [2.72, 1.93, 14.6], [4.06, 3.85, 14.64], [0.0, 3.85, 16.53], [2.72, 3.85, 16.53], [1.39, 5.74, 16.53], [1.39, 1.97, 16.53], [4.06, 3.85, 18.41], [2.72, 1.93, 18.45], [2.72, 5.78, 18.45], [4.06, 0.0, 18.49], [0.0, 0.0, 20.38], [2.72, 0.0, 20.38], [1.39, 1.89, 20.38], [1.39, 5.82, 20.38], [4.05, 0.0, 22.27], [2.74, 5.76, 22.28], [2.69, 1.93, 22.31], [4.0, 3.84, 22.36], [0.05, 3.74, 24.05], [2.74, 3.83, 24.3], [1.36, 5.7, 24.12], [1.44, 1.96, 24.23], [4.24, 3.5, 26.07], [2.65, 6.27, 25.84], [2.76, 5.89, 37.86], [0.04, 5.89, 37.86], [1.4, 0.11, 37.86], [4.13, 0.11, 37.86], [0.04, 0.11, 35.84], [2.76, 0.11, 35.84], [4.13, 5.89, 35.84], [1.4, 5.89, 35.84], [2.76, 5.89, 33.82], [0.04, 5.89, 33.82], [1.4, 0.11, 33.82], [4.13, 0.11, 33.82], [0.04, 0.11, 31.8], [2.76, 0.11, 31.8], [4.13, 5.89, 31.8], [1.4, 5.89, 31.8], [2.76, 5.89, 29.78], [0.04, 5.89, 29.78], [1.4, 0.11, 29.78], [4.13, 0.11, 29.78], [0.04, 0.11, 27.76], [2.76, 0.11, 27.76], [4.13, 5.89, 27.76], [1.4, 5.89, 27.76], [2.76, 2.04, 37.86], [0.04, 2.04, 37.86], [1.4, 3.96, 37.86], [4.13, 3.96, 37.86], [0.04, 3.96, 35.84], [2.76, 3.96, 35.84], [4.13, 2.04, 35.84], [1.4, 2.04, 35.84], [2.76, 2.04, 33.82], [0.04, 2.04, 33.82], [1.4, 3.96, 33.82], [4.13, 3.96, 33.82], [0.04, 3.96, 31.8], [2.76, 3.96, 31.8], [4.13, 2.04, 31.8], [1.4, 2.04, 31.8], [2.76, 2.04, 29.78], [0.04, 2.04, 29.78], [1.4, 3.96, 29.78], [4.13, 3.96, 29.78], [0.04, 3.96, 27.76], [2.76, 3.96, 27.76], [4.13, 2.04, 27.76], [1.4, 2.04, 27.76]], "relaxed_positions_A": [[2.97, 6.0, 7.39], [4.17, 4.21, 6.94], [0.02, 3.92, 8.86], [2.74, 3.85, 8.76], [1.4, 5.8, 8.94], [1.37, 2.04, 8.8], [4.04, 3.8, 10.67], [2.65, 1.92, 10.72], [2.78, 5.72, 10.8], [4.05, 7.7, 10.79], [0.0, 0.0, 12.67], [2.72, 0.0, 12.67], [1.39, 1.89, 12.67], [1.39, 5.82, 12.67], [4.06, 0.0, 14.56], [2.72, 5.78, 14.6], [2.72, 1.93, 14.6], [4.06, 3.85, 14.64], [0.0, 3.85, 16.53], [2.72, 3.85, 16.53], [1.39, 5.74, 16.53], [1.39, 1.97, 16.53], [4.06, 3.85, 18.41], [2.72, 1.93, 18.45], [2.72, 5.78, 18.45], [4.06, 0.0, 18.49], [0.0, 0.0, 20.38], [2.72, 0.0, 20.38], [1.39, 1.89, 20.38], [1.39, 5.82, 20.38], [4.06, -0.01, 22.26], [2.74, 5.73, 22.28], [2.71, 1.95, 22.32], [4.0, 3.84, 22.36], [0.09, 3.72, 23.97], [2.77, 3.86, 24.37], [1.3, 5.68, 24.04], [1.49, 1.96, 24.23], [4.39, 3.59, 26.06], [2.23, 6.48, 25.84], [2.92, 5.53, 37.76], [0.2, 5.53, 37.76], [1.56, -0.25, 37.76], [4.28, -0.25, 37.76], [0.2, -0.25, 35.74], [2.92, -0.25, 35.74], [4.28, 5.53, 35.74], [1.56, 5.53, 35.74], [2.92, 5.53, 33.72], [0.2, 5.53, 33.72], [1.56, -0.25, 33.72], [4.28, -0.25, 33.72], [0.19, -0.24, 31.73], [2.91, -0.24, 31.73], [4.28, 5.53, 31.73], [1.56, 5.54, 31.72], [2.95, 5.54, 29.73], [0.16, 5.53, 29.73], [1.55, -0.24, 29.79], [4.29, -0.24, 29.69], [0.33, -0.24, 27.8], [2.83, -0.23, 27.84], [4.27, 5.62, 27.48], [1.56, 5.5, 27.86], [2.92, 1.68, 37.76], [0.2, 1.68, 37.76], [1.56, 3.61, 37.76], [4.28, 3.61, 37.76], [0.2, 3.61, 35.74], [2.92, 3.61, 35.74], [4.28, 1.68, 35.74], [1.56, 1.68, 35.74], [2.92, 1.68, 33.72], [0.2, 1.68, 33.72], [1.56, 3.61, 33.72], [4.28, 3.61, 33.72], [0.21, 3.61, 31.71], [2.91, 3.61, 31.72], [4.28, 1.68, 31.73], [1.56, 1.68, 31.72], [2.95, 1.68, 29.73], [0.17, 1.68, 29.73], [1.57, 3.61, 29.74], [4.28, 3.61, 29.73], [0.23, 3.61, 27.8], [2.87, 3.6, 27.74], [4.29, 1.6, 27.5], [1.57, 1.7, 27.82]], "largest_force_eV_per_A": 0.048}, "notes_on_the_results": {"warnings": ["Cu₃TaS₄'s bare levels, and so the dipole, are those of its partly filled plane, and may be far from a real surface's. So may the line-up, where the crystals hardly bond.", "The crystals have begun to react or mix, and the values include that. These atoms have lost at least half of their shortest bonds to their own crystal, and are bonded to the other: 1 Cu of Cu₃TaS₄ (from S to Co)."]}, "run_times": ["structure search with the learned potential PET-MAD and D3 (88 atoms): 190 s on 16 vCPUs (AMD EPYC).", "r²SCAN+rVV10 potentials and edges of a bulk crystal in our DFT code (8 atoms): 9 s on 16 vCPUs (AMD EPYC).", "HSE06 band edges of a bulk crystal in our DFT code (8 atoms): 15 s on 16 vCPUs (AMD EPYC).", "r²SCAN+rVV10 relaxation of a slab in our DFT code, 3 runs (40 to 88 atoms): 38 to 2,188 s each on 16 vCPUs (AMD EPYC, Intel Xeon).", "r²SCAN+rVV10 single point of a slab in our DFT code, 3 runs (40 to 88 atoms): 35 to 801 s each on 16 vCPUs (AMD EPYC, Intel Xeon)."]}